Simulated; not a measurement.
{"series": "Mo clusters on bare IrO₂(110)", "what_changes": "the number of atoms", "about": "These values are gathered from the members' own records, and the series may have further members that aren't given here. A pair of members is compared in the methods that have both. The methods disagree on it if two put it in opposite orders, each by more than any stated margin, and it's otherwise too close to tell if one is within that margin. Signs are counted likewise. A percentage is null where the mean size is within the margin. Agreement between methods doesn't show that they're right.", "quantities": [{"quantity": "binding of the last atom, against a lone adatom, in eV", "methods_and_checks": ["Slab DFT in our DFT code, on the lowest flat and heaped clusters that a search with learned potentials and DFT found. Each semilocal method relaxed those, and any hybrid's or VASP's values are single points. A positive binding is a gain. One that breaks or much stretches a bond of the slab counts as reacted, and is used only where no other was found, or where most clusters react. A cluster is heaped if an atom sits on top of others, or stands over 1.2 Å above one and clearly further from the slab, so an upright one counts. Any other is called flat, and can be tilted, puckered or even three-dimensional. Either may be a saddle. This method missed our own marks against measurements. In r²SCAN+rVV10, dimers' binding on metals had a median error of 47% (0.09 eV; always guessing the measured median gives 34%), too strong in 6 of 14, with the right sign in 10 of 11 changes over 0.1 eV. Lone atoms' binding, nearly all on metals, had a median error of 26% (0.53 eV; always guessing the measured median gives 15%), too strong in 21 of 26, with the right sign in 48 of 62 changes over 0.1 eV. Whether the flat cluster of six is the lower gave the observed wetting in 50 of 59 pairs, and wrongly said 'wets' in 9 and 'does not wet' in 0, while guessing that metals alone are wetted gets 50. No nitride, silica or passivated face was among these. The search can miss a form's lowest cluster, and the slab, its mesh or a sheet's cell can be too small. A search of twice the effort from another seed, on 25 random pairs whose surface mostly stays intact, ended over 0.1 eV lower for 8 of 129 structures and as much higher for 1 (by at most 1.2 eV, or 11% of that one's binding against free atoms). It found 6 forms that the first hadn't, and missed 3. With a denser mesh (and a metal one layer thicker) or a wider sheet, the binding per atom of 12 clusters of four against free atoms moved by at most 0.09 eV (2%). Heaped less flat moved by at most 0.11 eV (10% of its mean size), but for one case whose new search missed the lowest heap, by 2.0 eV."], "members": [{"member": "2 atoms", "note": "A reacted structure lies 1.8 eV lower in r²SCAN+rVV10. Its own record lists doubts.", "r²SCAN+rVV10": 0.75, "RPBE": 0.94, "PBEsol": 1.27}, {"member": "3 atoms", "note": "A reacted structure lies 1.7 eV lower in r²SCAN+rVV10. Its own record lists doubts.", "r²SCAN+rVV10": 0.28, "RPBE": 0.32, "PBEsol": 0.35}, {"member": "4 atoms", "note": "A reacted structure lies 0.8 eV lower in r²SCAN+rVV10. Its own record lists doubts.", "r²SCAN+rVV10": 0.27, "RPBE": 0.81, "PBEsol": 0.8}, {"member": "5 atoms", "note": "A reacted structure lies 1.4 eV lower in r²SCAN+rVV10. Its own record lists doubts.", "r²SCAN+rVV10": -0.06, "RPBE": 0.49, "PBEsol": 0.54}, {"member": "6 atoms", "note": "A reacted structure lies 1.6 eV lower in r²SCAN+rVV10. Its own record lists doubts.", "r²SCAN+rVV10": -0.03, "RPBE": 0.09, "PBEsol": 0.31}], "agreement": {"margin": 0.05, "all methods": {"on_each_member's_sign": {"agree": 3, "disagree": 1, "too_close_to_tell": 1}, "on_each_pair's_order": {"agree": 6, "disagree": 1, "too_close_to_tell": 3}}, "RPBE against r²SCAN+rVV10": {"on_each_member's_sign": {"agree": 3, "disagree": 1, "too_close_to_tell": 1}, "on_each_pair's_order": {"agree": 7, "disagree": 1, "too_close_to_tell": 2}, "mean_difference": 0.288, "mean_absolute_difference_as_percent_of_the_mean_size": 103.6, "mean_absolute_difference_in_changes_between_members_as_percent_of_their_mean_size": 74.6}, "PBEsol against r²SCAN+rVV10": {"on_each_member's_sign": {"agree": 3, "disagree": 1, "too_close_to_tell": 1}, "on_each_pair's_order": {"agree": 6, "disagree": 1, "too_close_to_tell": 3}, "mean_difference": 0.412, "mean_absolute_difference_as_percent_of_the_mean_size": 148.2, "mean_absolute_difference_in_changes_between_members_as_percent_of_their_mean_size": 64.8}}}, {"quantity": "energy per atom over the bulk metal, in eV", "methods_and_checks": ["Slab DFT in our DFT code, on the lowest flat and heaped clusters that a search with learned potentials and DFT found. Each semilocal method relaxed those, and any hybrid's or VASP's values are single points. A positive binding is a gain. One that breaks or much stretches a bond of the slab counts as reacted, and is used only where no other was found, or where most clusters react. A cluster is heaped if an atom sits on top of others, or stands over 1.2 Å above one and clearly further from the slab, so an upright one counts. Any other is called flat, and can be tilted, puckered or even three-dimensional. Either may be a saddle. This method missed our own marks against measurements. In r²SCAN+rVV10, dimers' binding on metals had a median error of 47% (0.09 eV; always guessing the measured median gives 34%), too strong in 6 of 14, with the right sign in 10 of 11 changes over 0.1 eV. Lone atoms' binding, nearly all on metals, had a median error of 26% (0.53 eV; always guessing the measured median gives 15%), too strong in 21 of 26, with the right sign in 48 of 62 changes over 0.1 eV. Whether the flat cluster of six is the lower gave the observed wetting in 50 of 59 pairs, and wrongly said 'wets' in 9 and 'does not wet' in 0, while guessing that metals alone are wetted gets 50. No nitride, silica or passivated face was among these. The search can miss a form's lowest cluster, and the slab, its mesh or a sheet's cell can be too small. A search of twice the effort from another seed, on 25 random pairs whose surface mostly stays intact, ended over 0.1 eV lower for 8 of 129 structures and as much higher for 1 (by at most 1.2 eV, or 11% of that one's binding against free atoms). It found 6 forms that the first hadn't, and missed 3. With a denser mesh (and a metal one layer thicker) or a wider sheet, the binding per atom of 12 clusters of four against free atoms moved by at most 0.09 eV (2%). Heaped less flat moved by at most 0.11 eV (10% of its mean size), but for one case whose new search missed the lowest heap, by 2.0 eV."], "members": [{"member": "2 atoms", "note": "A reacted structure lies 1.8 eV lower in r²SCAN+rVV10. Its own record lists doubts.", "r²SCAN+rVV10": 0.54, "RPBE": 0.86, "PBEsol": 0.83}, {"member": "3 atoms", "note": "A reacted structure lies 1.7 eV lower in r²SCAN+rVV10. Its own record lists doubts.", "r²SCAN+rVV10": 0.57, "RPBE": 0.91, "PBEsol": 0.93}, {"member": "4 atoms", "note": "A reacted structure lies 0.8 eV lower in r²SCAN+rVV10. Its own record lists doubts.", "r²SCAN+rVV10": 0.59, "RPBE": 0.81, "PBEsol": 0.86}, {"member": "5 atoms", "note": "A reacted structure lies 1.4 eV lower in r²SCAN+rVV10. Its own record lists doubts.", "r²SCAN+rVV10": 0.67, "RPBE": 0.81, "PBEsol": 0.87}, {"member": "6 atoms", "note": "A reacted structure lies 1.6 eV lower in r²SCAN+rVV10. Its own record lists doubts.", "r²SCAN+rVV10": 0.71, "RPBE": 0.88, "PBEsol": 0.92}], "agreement": {"margin": 0.04, "all methods": {"on_each_member's_sign": {"agree": 5, "disagree": 0}, "on_each_pair's_order": {"agree": 1, "disagree": 3, "too_close_to_tell": 6}}, "RPBE against r²SCAN+rVV10": {"on_each_member's_sign": {"agree": 5, "disagree": 0}, "on_each_pair's_order": {"agree": 1, "disagree": 3, "too_close_to_tell": 6}, "mean_difference": 0.238, "mean_absolute_difference_as_percent_of_the_mean_size": 38.6, "mean_absolute_difference_in_changes_between_members_as_percent_of_their_mean_size": 125.0}, "PBEsol against r²SCAN+rVV10": {"on_each_member's_sign": {"agree": 5, "disagree": 0}, "on_each_pair's_order": {"agree": 2, "disagree": 1, "too_close_to_tell": 7}, "mean_difference": 0.266, "mean_absolute_difference_as_percent_of_the_mean_size": 43.2, "mean_absolute_difference_in_changes_between_members_as_percent_of_their_mean_size": 90.9}}}, {"quantity": "heaped less flat, for the whole cluster (positive if flat is lower), in eV", "methods_and_checks": ["Slab DFT in our DFT code, on the lowest flat and heaped clusters that a search with learned potentials and DFT found. Each semilocal method relaxed those, and any hybrid's or VASP's values are single points. A positive binding is a gain. One that breaks or much stretches a bond of the slab counts as reacted, and is used only where no other was found, or where most clusters react. A cluster is heaped if an atom sits on top of others, or stands over 1.2 Å above one and clearly further from the slab, so an upright one counts. Any other is called flat, and can be tilted, puckered or even three-dimensional. Either may be a saddle. This method missed our own marks against measurements. In r²SCAN+rVV10, dimers' binding on metals had a median error of 47% (0.09 eV; always guessing the measured median gives 34%), too strong in 6 of 14, with the right sign in 10 of 11 changes over 0.1 eV. Lone atoms' binding, nearly all on metals, had a median error of 26% (0.53 eV; always guessing the measured median gives 15%), too strong in 21 of 26, with the right sign in 48 of 62 changes over 0.1 eV. Whether the flat cluster of six is the lower gave the observed wetting in 50 of 59 pairs, and wrongly said 'wets' in 9 and 'does not wet' in 0, while guessing that metals alone are wetted gets 50. No nitride, silica or passivated face was among these. The search can miss a form's lowest cluster, and the slab, its mesh or a sheet's cell can be too small. A search of twice the effort from another seed, on 25 random pairs whose surface mostly stays intact, ended over 0.1 eV lower for 8 of 129 structures and as much higher for 1 (by at most 1.2 eV, or 11% of that one's binding against free atoms). It found 6 forms that the first hadn't, and missed 3. With a denser mesh (and a metal one layer thicker) or a wider sheet, the binding per atom of 12 clusters of four against free atoms moved by at most 0.09 eV (2%). Heaped less flat moved by at most 0.11 eV (10% of its mean size), but for one case whose new search missed the lowest heap, by 2.0 eV."], "members": [{"member": "3 atoms", "note": "A reacted structure lies 1.7 eV lower in r²SCAN+rVV10. Its own record lists doubts.", "r²SCAN+rVV10": 3.62, "RPBE": 2.42, "PBEsol": 3.25}, {"member": "4 atoms", "note": "A reacted structure lies 0.8 eV lower in r²SCAN+rVV10. Its own record lists doubts.", "r²SCAN+rVV10": 0.7, "RPBE": 0.4, "PBEsol": 0.51}, {"member": "5 atoms", "note": "A reacted structure lies 1.4 eV lower in r²SCAN+rVV10. Its own record lists doubts.", "r²SCAN+rVV10": -0.01, "RPBE": -0.55, "PBEsol": -0.33}, {"member": "6 atoms", "note": "A reacted structure lies 1.6 eV lower in r²SCAN+rVV10. Its own record lists doubts.", "r²SCAN+rVV10": -0.08, "RPBE": -0.5, "PBEsol": -0.2}], "agreement": {"margin": 0.05, "all methods": {"on_each_member's_sign": {"agree": 3, "disagree": 0, "too_close_to_tell": 1}, "on_each_pair's_order": {"agree": 5, "disagree": 1}}, "RPBE against r²SCAN+rVV10": {"on_each_member's_sign": {"agree": 3, "disagree": 0, "too_close_to_tell": 1}, "on_each_pair's_order": {"agree": 5, "disagree": 0, "too_close_to_tell": 1}, "mean_difference": -0.615, "mean_absolute_difference_as_percent_of_the_mean_size": 55.8, "mean_absolute_difference_in_changes_between_members_as_percent_of_their_mean_size": 23.9}, "PBEsol against r²SCAN+rVV10": {"on_each_member's_sign": {"agree": 3, "disagree": 0, "too_close_to_tell": 1}, "on_each_pair's_order": {"agree": 5, "disagree": 1}, "mean_difference": -0.25, "mean_absolute_difference_as_percent_of_the_mean_size": 22.7, "mean_absolute_difference_in_changes_between_members_as_percent_of_their_mean_size": 7.5}}}]}